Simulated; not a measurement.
{"series": "Covers on the 0.68 nm (110) film of MoSi2 (C11b)", "what_changes": "the element on its upper face, at 5.6 atoms per nm²", "about": "These values are gathered from the members' own records, and the series may have further members that aren't given here. A pair of members is compared in the methods that have both. The methods disagree on it if two put it in opposite orders, each by more than any stated margin, and it's otherwise too close to tell if one is within that margin. Signs are counted likewise. A percentage is null where the mean size is within the margin. Agreement between methods doesn't show that they're right.", "quantities": [{"quantity": "the change in the ballistic conductance along [1-1-1], in % of the bare film's", "methods_and_checks": [{"for": ["Cl", "H", "N", "O"], "about": "Plane-wave DFT in VASP, for perfect, free-standing cuts through the crystal, relaxed in r²SCAN, and scaled to each other method's lattice. The cover has one atom in each repeat of the bare film, or 5.6 per nm². It's perfectly ordered, so it changes the bands but scatters nothing. Its atoms lie 4.5 Å apart, in rows that are 3.9 Å apart and run at 60° to [1-1-1] and 60° to [1-10]. Sizes are nominal. The ballistic conductance counts the open channels at 300 K, and isn't a resistivity. It hasn't been checked against measurements."}, {"for": ["F"], "about": "Plane-wave DFT in VASP, for perfect, free-standing cuts through the crystal, relaxed in r²SCAN, and scaled to each other method's lattice. The cover has one atom in each repeat of the bare film, or 5.6 per nm². It's perfectly ordered, so it changes the bands but scatters nothing. Its atoms lie 4.5 Å apart, in rows that are 3.9 Å apart and run at 0° to [1-1-1] and 60° to [1-10]. Sizes are nominal. The ballistic conductance counts the open channels at 300 K, and isn't a resistivity. It hasn't been checked against measurements."}], "members": [{"member": "Cl", "r²SCAN": 11.0, "PBEsol": 10.0, "RPBE": 6.0}, {"member": "F", "r²SCAN": -16.0, "PBEsol": -10.0, "RPBE": -14.0}, {"member": "H", "r²SCAN": -31.0, "PBEsol": -32.0, "RPBE": -35.0}, {"member": "N", "r²SCAN": -24.0, "PBEsol": -26.0, "RPBE": -27.0}, {"member": "O", "r²SCAN": -33.0, "PBEsol": -30.0, "RPBE": -36.0}], "agreement": {"margin": 3.0, "all methods": {"on_each_member's_sign": {"agree": 5, "disagree": 0}, "on_each_pair's_order": {"agree": 9, "disagree": 0, "too_close_to_tell": 1}}, "PBEsol against r²SCAN": {"on_each_member's_sign": {"agree": 5, "disagree": 0}, "on_each_pair's_order": {"agree": 9, "disagree": 0, "too_close_to_tell": 1}, "mean_difference": 1.0, "mean_absolute_difference_as_percent_of_the_mean_size": 11.3, "mean_absolute_difference_in_changes_between_members_as_percent_of_their_mean_size": 19.4}, "RPBE against r²SCAN": {"on_each_member's_sign": {"agree": 5, "disagree": 0}, "on_each_pair's_order": {"agree": 9, "disagree": 0, "too_close_to_tell": 1}, "mean_difference": -2.6, "mean_absolute_difference_as_percent_of_the_mean_size": 14.8, "mean_absolute_difference_in_changes_between_members_as_percent_of_their_mean_size": 14.6}}}, {"quantity": "the change in the ballistic conductance along [1-10], in % of the bare film's", "methods_and_checks": [{"for": ["Cl", "H", "N", "O"], "about": "Plane-wave DFT in VASP, for perfect, free-standing cuts through the crystal, relaxed in r²SCAN, and scaled to each other method's lattice. The cover has one atom in each repeat of the bare film, or 5.6 per nm². It's perfectly ordered, so it changes the bands but scatters nothing. Its atoms lie 4.5 Å apart, in rows that are 3.9 Å apart and run at 60° to [1-1-1] and 60° to [1-10]. Sizes are nominal. The ballistic conductance counts the open channels at 300 K, and isn't a resistivity. It hasn't been checked against measurements."}, {"for": ["F"], "about": "Plane-wave DFT in VASP, for perfect, free-standing cuts through the crystal, relaxed in r²SCAN, and scaled to each other method's lattice. The cover has one atom in each repeat of the bare film, or 5.6 per nm². It's perfectly ordered, so it changes the bands but scatters nothing. Its atoms lie 4.5 Å apart, in rows that are 3.9 Å apart and run at 0° to [1-1-1] and 60° to [1-10]. Sizes are nominal. The ballistic conductance counts the open channels at 300 K, and isn't a resistivity. It hasn't been checked against measurements."}], "members": [{"member": "Cl", "r²SCAN": -3.0, "PBEsol": 2.0, "RPBE": -5.0}, {"member": "F", "r²SCAN": -35.0, "PBEsol": -22.0, "RPBE": -23.0}, {"member": "H", "r²SCAN": -44.0, "PBEsol": -41.0, "RPBE": -42.0}, {"member": "N", "r²SCAN": -42.0, "PBEsol": -40.0, "RPBE": -40.0}, {"member": "O", "r²SCAN": -37.0, "PBEsol": -29.0, "RPBE": -36.0}], "agreement": {"margin": 3.0, "all methods": {"on_each_member's_sign": {"agree": 4, "disagree": 0, "too_close_to_tell": 1}, "on_each_pair's_order": {"agree": 8, "disagree": 0, "too_close_to_tell": 2}}, "PBEsol against r²SCAN": {"on_each_member's_sign": {"agree": 4, "disagree": 0, "too_close_to_tell": 1}, "on_each_pair's_order": {"agree": 8, "disagree": 0, "too_close_to_tell": 2}, "mean_difference": 6.2, "mean_absolute_difference_as_percent_of_the_mean_size": 19.3, "mean_absolute_difference_in_changes_between_members_as_percent_of_their_mean_size": 30.3}, "RPBE against r²SCAN": {"on_each_member's_sign": {"agree": 4, "disagree": 0, "too_close_to_tell": 1}, "on_each_pair's_order": {"agree": 8, "disagree": 0, "too_close_to_tell": 2}, "mean_difference": 3.0, "mean_absolute_difference_as_percent_of_the_mean_size": 11.8, "mean_absolute_difference_in_changes_between_members_as_percent_of_their_mean_size": 32.6}}}]}